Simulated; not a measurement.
{"title": "Ordered monolayers of R–NH₂ (R = dodecyl) on bare monoclinic ZrO₂(-111)", "method": "Plane-wave PAW DFT in VASP 6.6.1, at 0 K with no vibrations. rev-vdW-DF2 relaxed the structures, and r²SCAN+rVV10, optB88-vdW and BEEF-vdW are single points on those. The three vdW-DFs use VASP's recommended PAW datasets at 500 eV, and r²SCAN+rVV10 harder ones at 600 eV. The single points have real-space projectors, a dipole correction and on a metal a finer mesh of k-points than the relaxations. Smearing is Gaussian, of 0.15 eV on a metal and otherwise 0.03, and energies are extrapolated to none. At each density, rigid molecules with extended chains were packed from random starts, the learned potential PET-MAD-S with D3 relaxed and varied the best of those, and DFT relaxed the lowest few. The free molecule is the lowest of up to four conformers, with its chain extended. A second search on the potential began from the lowest arrangements of the heads and their protons that it had found with ethyl tails.", "known_errors": "This kind of calculation missed our marks against measured monolayers, each of which was compared at its measured density, or else at the one with the lowest energy per molecule. For 33 layers the change of work function was off by 0.5 to 0.6 eV (69 to 87%, by the functional), mostly too negative, which is about as poor as guessing one value. Only 8 of those were measured from a clean face, and there rev-vdW-DF2 was off by 0.4 eV (56%). The tilts of 22 were off by 23° (109%), mostly too large. The thicknesses of 13 were off by 18%, and the densities of 18 by 19%, both mostly too small. The energies are unchecked. A second, harder search of 55 random layers found a packing over 0.1 eV lower for 3 of them, by up to 0.3 eV (16%). It moved their changes of work function, which depend strongly on the packing, by about 0.14 eV (12%) on average, and by up to 1.6 eV. Finer k-points moved 16 layers' energies by at most 0.02 eV (0.3% on average). The layer is a perfect crystal with at most three molecules in its cell, on a flat face. So small a cell can space the heads unevenly, which overstates a layer's crowding. A real layer has disordered chains, domains and pinholes, and may rebuild the face, as thiolates do on Cu, Ag and Au by binding adatoms. The search started from the stated form of the head, with acidic protons free to move, so another form may be lower. No barrier to forming the layer, or to its falling apart, was calculated. The energies leave out the entropy that a gas loses on binding, and any solvent, so they don't by themselves say which density forms. ", "face": {"name": "bare monoclinic ZrO₂(-111)", "made": "The slab was cut from the bulk crystal, with 3 trilayers, of which the lowest is held. Its back is bare and relaxed. It keeps the lattice constants of r²SCAN+rVV10, and was relaxed again in each layer's own cell."}, "molecule": {"formula": "C₁₂H₂₇N", "smiles": "NCCCCCCCCCCCC", "R": "dodecyl"}, "equation": "R–NH₂ → RNH₂*", "notation": "* marks what is on the face, and a negative energy is downhill from the clean face and the gas. A tilt is from the face's normal, and the thickness runs from the clean face's highest atom to each molecule's highest, both other than H, and is averaged over the cell's molecules. The change of work function is that of the vacuum level over the face, against that under the slab. It leaves out band bending.", "layers": [{"molecules_per_nm²": 4.51, "area_per_molecule_Å²": 22.2, "molecules_in_the_cell": 2, "k_points": "3×3", "energy_of_the_equation_per_molecule_eV": {"rev-vdW-DF2": -1.87, "r²SCAN+rVV10": -1.99, "optB88-vdW": -2.34, "BEEF-vdW": -1.26}, "energy_per_area_in_rev-vdW-DF2_eV_per_nm²": -8.5, "change_of_work_function_eV": {"rev-vdW-DF2": -2.38, "r²SCAN+rVV10": -2.39, "optB88-vdW": -2.39, "BEEF-vdW": -2.36}, "tilt_of_each_tail_degrees": [38, 40], "thickness_Å": 13.3, "gauche_bonds_within_the_cell's_tails": 0, "each_molecule's_bonds_to_the_face_Å": ["N–Zr 2.58", "N–Zr 2.39"], "packings_relaxed_with_the_potential": 240, "DFT's_other_packings_above_it_eV_per_molecule": [0.0, 0.09]}, {"molecules_per_nm²": 2.25, "area_per_molecule_Å²": 44.3, "molecules_in_the_cell": 1, "k_points": "3×3", "energy_of_the_equation_per_molecule_eV": {"rev-vdW-DF2": -2.21, "r²SCAN+rVV10": -2.35, "optB88-vdW": -2.67, "BEEF-vdW": -1.67}, "energy_per_area_in_rev-vdW-DF2_eV_per_nm²": -5.0, "change_of_work_function_eV": {"rev-vdW-DF2": -1.34, "r²SCAN+rVV10": -1.34, "optB88-vdW": -1.34, "BEEF-vdW": -1.32}, "tilt_of_each_tail_degrees": [67], "thickness_Å": 7.3, "gauche_bonds_within_the_cell's_tails": 0, "each_molecule's_bonds_to_the_face_Å": ["N–Zr 2.39"], "packings_relaxed_with_the_potential": 240, "DFT's_other_packings_above_it_eV_per_molecule": [0.03, 0.03]}], "between_the_densities": {"molecules_per_nm²_with_the_lowest_energy_per_molecule": {"rev-vdW-DF2": 2.25, "r²SCAN+rVV10": 2.25, "optB88-vdW": 2.25, "BEEF-vdW": 2.25}, "one_density_is_within_0.05_eV_of_the_lowest_in_every_method": true, "energy_of_each_added_molecule_eV": {"from 2.25 to 4.51 per nm²": {"rev-vdW-DF2": -1.5, "r²SCAN+rVV10": -1.6, "optB88-vdW": -2.0, "BEEF-vdW": -0.8}}, "note": "An added molecule's energy is a small difference between two layers, which magnifies their errors several times."}, "structure_of_one_layer": {"molecules_per_nm²": 4.51, "cell_Å": [[6.32, 3.705, 0.0], [-5.65, 3.705, 0.0], [0.0, 0.0, 48.0]], "atoms_Å": ["O -3.97 3.23 1.00 held", "O 5.03 4.15 1.45 held", "O -1.21 4.24 1.54 held", "Zr -2.44 2.35 1.90 held", "O 2.58 4.36 1.93 held", "Zr 3.83 2.60 2.15 held", "Zr 0.66 3.83 2.43 held", "O 1.80 2.03 2.14 held", "Zr 0.59 0.35 2.43 held", "O 0.23 5.85 2.95 held", "O -0.56 2.26 3.15 held", "O -3.38 3.10 3.50 held", "O 3.76 2.93 4.14", "O 1.04 3.90 4.52", "O 0.25 0.30 4.74", "Zr -0.10 5.77 5.06", "O -1.38 4.17 5.31", "Zr -0.27 2.28 5.33", "Zr -3.36 3.58 5.53", "O -2.25 1.72 5.56", "Zr 2.79 3.84 5.77", "O 1.79 1.87 6.12", "O 1.65 5.69 6.31", "O 4.59 3.03 6.63", "O -0.31 2.58 7.40", "O -3.08 3.61 7.75", "O 2.45 3.72 7.87", "Zr 1.42 1.78 8.39", "O 0.26 0.08 8.90", "Zr 2.05 5.70 8.49", "Zr 4.53 3.26 8.61", "O 0.02 5.14 8.62", "Zr -1.23 3.53 9.01", "O -2.30 1.56 9.28", "O -2.35 5.49 9.42", "O 0.43 2.71 9.91", "N -1.83 3.55 11.52", "C -2.67 4.56 12.20", "C -2.72 4.53 13.73", "C -3.52 5.71 14.30", "C -3.57 5.79 15.83", "C -4.34 7.02 16.34", "C -4.40 7.15 17.87", "C -5.16 8.39 18.35", "C -5.25 8.54 19.87", "C -6.01 9.79 20.31", "C -6.12 9.98 21.82", "C -6.88 11.25 22.21", "C -7.01 11.46 23.72", "H -2.21 2.60 11.62", "H -0.88 3.51 11.91", "H -2.32 5.55 11.86", "H -3.69 4.48 11.78", "H -3.14 3.57 14.09", "H -1.68 4.56 14.13", "H -3.11 6.65 13.89", "H -4.56 5.66 13.91", "H -4.03 4.88 16.25", "H -2.54 5.82 16.23", "H -5.37 7.00 15.93", "H -3.88 7.94 15.92", "H -3.37 7.17 18.27", "H -4.87 6.24 18.29", "H -4.69 9.29 17.92", "H -6.19 8.36 17.93", "H -4.22 8.56 20.30", "H -5.73 7.64 20.31", "H -5.52 10.68 19.87", "H -7.02 9.77 19.87", "H -5.11 10.01 22.27", "H -6.62 9.10 22.27", "H -6.39 12.13 21.76", "H -7.89 11.22 21.76", "H -6.02 11.55 24.19", "H -7.57 12.38 23.95", "H -7.53 10.62 24.20", "N 1.73 4.98 10.74", "C 0.84 5.82 11.54", "C 0.89 5.64 13.05", "C 0.09 6.78 13.68", "C 0.06 6.84 15.20", "C -0.70 8.08 15.65", "C -0.80 8.26 17.16", "C -1.58 9.52 17.53", "C -1.71 9.75 19.03", "C -2.49 11.02 19.36", "C -2.63 11.28 20.86", "C -3.40 12.56 21.17", "C -3.56 12.83 22.66", "H 1.32 4.02 10.58", "H 2.66 4.88 11.16", "H 1.04 6.88 11.30", "H -0.19 5.63 11.18", "H 0.50 4.65 13.36", "H 1.94 5.68 13.40", "H 0.50 7.73 13.30", "H -0.95 6.74 13.30", "H -0.40 5.93 15.62", "H 1.10 6.86 15.60", "H -1.72 8.04 15.22", "H -0.22 8.97 15.21", "H 0.21 8.30 17.60", "H -1.29 7.37 17.61", "H -1.09 10.40 17.06", "H -2.59 9.47 17.07", "H -0.70 9.81 19.48", "H -2.20 8.87 19.49", "H -2.01 11.89 18.88", "H -3.50 10.95 18.91", "H -1.63 11.33 21.32", "H -3.13 10.42 21.34", "H -2.89 13.41 20.69", "H -4.40 12.50 20.70", "H -2.57 12.91 23.15", "H -4.11 13.77 22.86", "H -4.10 12.01 23.16"]}, "run_times": ["rev-vdW-DF2 relaxation of a molecule in VASP, with the learned potential PET-MAD-S choosing the steps, 2 runs (40 atoms): 335 to 375 s each on 32 vCPUs (AMD EPYC).", "single points of a molecule in VASP, in rev-vdW-DF2, optB88-vdW, BEEF-vdW (40 atoms): 439 s on 32 vCPUs (AMD EPYC).", "single points of a molecule in VASP, in r²SCAN+rVV10 (40 atoms): 391 s on 32 vCPUs (AMD EPYC).", "search over packings with the learned potential PET-MAD-S and D3, 6 runs (56 to 116 atoms): 229 to 1,203 s each on 32 vCPUs (AMD EPYC, Intel Xeon).", "rev-vdW-DF2 relaxation in VASP, with the learned potential PET-MAD-S choosing the steps, 6 runs (76 to 116 atoms): 477 to 1,255 s each on 32 vCPUs (AMD EPYC, Intel Xeon).", "rev-vdW-DF2 relaxation in VASP, with the learned potential PET-MAD-S choosing the steps, 3 runs (36 atoms): 621 to 1,030 s each on 16 vCPUs (AMD EPYC).", "single points in VASP, in rev-vdW-DF2, optB88-vdW, BEEF-vdW, 2 runs (76 to 116 atoms): 702 to 987 s each on 32 vCPUs (AMD EPYC).", "single points in VASP, in r²SCAN+rVV10, 3 runs (36 to 116 atoms): 833 to 1,511 s each on 32 vCPUs (AMD EPYC, Intel Xeon).", "single points in VASP, in rev-vdW-DF2, with spin, 2 runs (76 to 116 atoms): 545 to 868 s each on 32 vCPUs (AMD EPYC, Intel Xeon).", "single points in VASP, in rev-vdW-DF2, optB88-vdW, BEEF-vdW (36 atoms): 792 s on 16 vCPUs (AMD EPYC).", "search over packings with the learned potential PET-MAD-S and D3, 6 runs (46 to 76 atoms): 144 to 456 s each on 16 vCPUs (AMD EPYC, Intel Xeon)."]}